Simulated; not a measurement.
{"property": "how strain changes a point defect's energies", "host": "wurtzite AlN", "formula": "AlN", "defect": "Ge on a site of Al paired with Mg on a site of Al", "symbol": "Ge_Al–Mg_Al", "method": "Plane-wave PAW DFT, in a supercell of 300 sites with one k-point at Γ, Gaussian smearing of 0.01 eV and no symmetry, at 0 K and without vibrations, dispersion or spin–orbit coupling. Each charge starts from its own lowest site, structure and spin, which a search of many sites, rebonded shapes and random moves had found in r²SCAN and HSE06, without strain and with an older build. HSE06 relaxed the atoms to 0.005 eV/Å without strain, and to 0.01 at each strain of the series. DD-r²SCAN, r²SCAN and HSEsol each moved the atoms again, without strain. Each method has its own lattice and elastic constants, and its cutoff's middle is 510 eV in HSE06, 570 eV in DD-r²SCAN, 570 eV in r²SCAN and 570 eV in HSEsol. DD-r²SCAN is a dielectric-dependent global hybrid on r²SCAN, whose 23.6% of exact exchange is the inverse of r²SCAN's optical permittivity. G₀W₀ gives only the slope of the host's gap, on r²SCAN's orbitals and lattice and among 6×6×2 k-points, and warned that its gap or screening isn't converged. Each relaxed cell was searched for lower electronic states, with an open shell's net spin held. A strained one starts from the unstrained structure and magnetic order, so another form may come lower under strain. Dipoles come from the stress less the perfect supercell's, averaged over the defect's own symmetry. Charged formation energies have Kumagai and Oba's correction, with r²SCAN's static permittivity and its slope in the strain. Their dipoles take the band edge's own slope, in place of the program's estimated offset.", "known_error": "Against measurements, and as a share of their mean size, HSE06 missed the volumes of 12 dopants in Si, Ge, GaAs and diamond by 20% on average, the pressure shifts of 16 levels in Si, Ge, GaAs and InP by 19%, and the traceless dipoles of 6 defects in Si and diamond by 26%, with every clear sign right. Most of those levels' shifts are largely the band's own. No other host was checked, and so no oxide or nitride.", "definitions": "Strain and stress are positive in tension. The conventional cell's a lies along x and its b in the plane of x and y, and tensors are listed as xx, yy, zz, yz, xz and xy. The elastic dipole is minus the formation energy's slope in the strain, with the atoms' chemical potentials fixed. The relaxation volume is that energy's slope in the pressure, where 1 Å³ is 6.24 meV/GPa. It's the crystal's change of volume at a fixed number of sites. An atom's listed neighbours are only its nearest, and may leave out bonds that are over about a tenth longer. A charged defect's values depend on where its electrons go, and have the Fermi level tied to the valence band's top unless they name the conduction band. Where a strain splits either edge, dipoles and slopes take its mean, while the series takes the highest valence state and the lowest conduction one. Under biaxial strain the crystal is a film on the named plane with a free face, and under uniaxial stress a bar along the named direction with free sides, both by linear elasticity. Slopes are for the printed orientation under each equivalent plane or direction. The series takes at each sign the one that lowers the energy most, as if the defect could turn. Each charge is oriented and turned by itself, so the difference of two charges' printed slopes needn't be a level's. The values hold only for the printed form and its copies under the host's symmetry. Any form on an unlike site or along an unlike bond (basal instead of along c, or the reverse) wasn't strained, though it can lie close in energy and have slopes of the other sign.", "notes": ["At the charge -2: In the search this pair lay above its separated parts at every Fermi level, so it isn't bound, and would last only while they can't move.", "r²SCAN has no value for the charge +1, since its spin was shared out differently."], "host_crystal": {"space_group": "P6_3mc", "a_b_c_Å": {"HSE06": [3.105, 3.105, 4.968], "DD-r²SCAN": [3.094, 3.094, 4.951], "r²SCAN": [3.107, 3.107, 4.979], "HSEsol": [3.093, 3.093, 4.946]}, "volume_per_atom_Å3": {"HSE06": 10.37, "DD-r²SCAN": 10.26, "r²SCAN": 10.41, "HSEsol": 10.25}, "bulk_modulus_GPa": {"HSE06": 212, "DD-r²SCAN": 220, "r²SCAN": 210, "HSEsol": 217}, "elastic_constants_in_HSE06_GPa": {"C11": 406, "C12": 140, "C13": 110, "C33": 381, "C44": 123, "C66": 133}, "band_gap_eV": {"HSE06": 5.62, "DD-r²SCAN": 6.79, "r²SCAN": 4.91, "HSEsol": 5.69}, "gap_under_pressure_meV_per_GPa": {"HSE06": 43.7, "DD-r²SCAN": 43.8, "r²SCAN": 42.1, "HSEsol": 42.6, "G₀W₀": 47.5}, "dipole_to_add_per_unit_charge_for_the_conduction_band_in_HSE06_eV": [12.2, 12.2, 4.4, 0.0, 0.0, 0.0]}, "states": [{"charge": 1, "net_spin_μB": 1, "structure_in_HSE06": {"point_group_within_0.04_Å": "m", "in_words": "One Ge has 4 N at 1.85 to 1.88 Å, and lies on a site of Al, which in the perfect crystal has 4 neighbours at a mean 1.89 Å. One Mg has 3 N at 1.98 to 2.02 Å and 1 N at 2.20 Å, and lies on a site of Al, which in the perfect crystal has 4 neighbours at a mean 1.89 Å. The largest moments, in μB, are 0.57 on N.", "nearest_atoms_Å": ["Ge -0.80 0.46 -1.20", "Mg 0.80 -0.46 1.20", "N -0.89 0.51 0.65", "N -2.31 -0.44 -1.81", "N -0.77 2.23 -1.81", "N 0.76 -0.44 -1.76", "N 2.44 0.51 0.67", "N 0.78 -2.37 0.68", "N 0.78 -0.45 3.39"]}, "Bader_charges_and_volumes_in_HSE06": "Ge +2.12 e and 8.3 Å³; Mg +1.68 e and 5.0 Å³; the perfect host's Al +2.48 e and 3.7 Å³; the perfect host's N -2.48 e and 17.0 Å³", "elastic_dipole_eV": {"HSE06": [5.9, 6.0, 10.5, -0.3, 0.5, 0.1], "DD-r²SCAN": [6.0, 6.1, 10.9, -0.3, 0.5, 0.1], "HSEsol": [5.6, 5.8, 10.3, -0.3, 0.5, 0.1]}, "relaxation_volume_Å3": {"HSE06": 5.8, "DD-r²SCAN": 5.7, "HSEsol": 5.5}, "relaxation_volume_with_the_Fermi_level_at_the_conduction_band_Å3": {"HSE06": 12.8, "DD-r²SCAN": 12.8, "HSEsol": 12.3}, "slopes_of_the_formation_energy": {"meV_per_%_of_biaxial_strain": {"(0 0 1)": {"HSE06": -59, "DD-r²SCAN": -59, "HSEsol": -52}}, "meV_per_%_of_strain_under_uniaxial_stress": {"[1 0 0], [0 1 0]": {"HSE06": -20, "DD-r²SCAN": -20, "HSEsol": -18}, "[1 1 0]": {"HSE06": -22, "DD-r²SCAN": -23, "HSEsol": -20}}}}, {"charge": 0, "net_spin_μB": 0, "structure_in_HSE06": {"point_group_within_0.1_Å": "1", "in_words": "One Ge has 4 N at 1.82 to 1.88 Å, and lies on a site of Al, which in the perfect crystal has 4 neighbours at a mean 1.89 Å. One Mg has 4 N at 2.00 to 2.05 Å, and lies on a site of Al, which in the perfect crystal has 4 neighbours at a mean 1.89 Å.", "nearest_atoms_Å": ["Mg 0.80 1.35 0.00", "Ge -0.80 -1.35 0.00", "N -0.89 0.35 -0.62", "N -2.33 -2.27 -0.58", "N 0.75 -2.24 -0.58", "N -0.78 -1.36 1.89", "N 2.44 0.37 -0.62", "N 0.77 3.26 -0.62", "N 0.77 1.33 2.04"]}, "Bader_charges_and_volumes_in_HSE06": "Ge +2.12 e and 8.2 Å³; Mg +1.69 e and 4.8 Å³", "elastic_dipole_eV": {"HSE06": [6.9, 7.2, 6.1, 0.1, -0.1, 0.3], "DD-r²SCAN": [6.9, 7.2, 6.1, 0.0, -0.1, 0.3], "r²SCAN": [6.9, 7.2, 6.2, 0.1, -0.1, 0.3], "HSEsol": [6.7, 7.0, 6.0, 0.1, -0.1, 0.3]}, "relaxation_volume_Å3": {"HSE06": 5.1, "DD-r²SCAN": 4.9, "r²SCAN": 5.1, "HSEsol": 4.8}, "slopes_of_the_formation_energy": {"meV_per_%_of_biaxial_strain": {"(0 0 1)": {"HSE06": -105, "DD-r²SCAN": -106, "r²SCAN": -106, "HSEsol": -100}}, "meV_per_%_of_strain_under_uniaxial_stress": {"[1 0 0], [0 1 0]": {"HSE06": -35, "DD-r²SCAN": -35, "r²SCAN": -36, "HSEsol": -33}, "[1 1 0]": {"HSE06": -42, "DD-r²SCAN": -42, "r²SCAN": -42, "HSEsol": -40}}}}, {"charge": -2, "net_spin_μB": 0, "structure_in_HSE06": {"point_group_within_0.1_Å": "1", "in_words": "One Mg has 4 N at 2.03 to 2.05 Å, and lies on a site of Al, which in the perfect crystal has 4 neighbours at a mean 1.89 Å. One Ge has 3 N at 1.93 to 2.02 Å, and lies on a site of Al, which in the perfect crystal has 4 neighbours at a mean 1.89 Å. One N lies between the sites, with 4 Al at 1.81 to 1.96 Å. A site of N, which in the perfect crystal has 4 neighbours at a mean 1.89 Å, is empty, with 1 Ge at 1.84 Å and 3 Al at 1.92 to 1.98 Å from its middle.", "nearest_atoms_Å": ["Ge 0.81 0.01 -1.13", "N 0.74 -0.01 1.61", "Mg -2.31 0.00 -1.19", "Al 2.31 -0.89 1.41", "Al -0.83 -0.91 1.46", "Al 0.75 1.79 1.41", "N -0.66 -0.96 -1.90", "Al 0.76 0.00 3.57", "N 2.40 -0.94 -1.91", "N -2.34 1.92 -1.82", "N 0.76 1.87 -1.91", "N -4.00 -0.95 -1.81", "N -2.34 -0.01 0.86"]}, "Bader_charges_and_volumes_in_HSE06": "Mg +1.69 e and 4.9 Å³; Ge +1.06 e and 14.5 Å³; N -2.48 e and 15.3 Å³", "elastic_dipole_eV": {"HSE06": [22.6, 22.8, 13.4, -0.5, -1.3, -0.4], "DD-r²SCAN": [23.0, 23.1, 14.2, -0.5, -1.4, -0.4], "r²SCAN": [22.3, 22.8, 13.0, -0.5, -1.2, -0.5], "HSEsol": [22.5, 22.5, 12.5, -0.5, -1.4, -0.4]}, "relaxation_volume_Å3": {"HSE06": 14.5, "DD-r²SCAN": 14.3, "r²SCAN": 14.5, "HSEsol": 13.8}, "relaxation_volume_with_the_Fermi_level_at_the_conduction_band_Å3": {"HSE06": 0.5, "DD-r²SCAN": 0.3, "r²SCAN": 1.0, "HSEsol": 0.2}, "slopes_of_the_formation_energy": {"meV_per_%_of_biaxial_strain": {"(0 0 1)": {"HSE06": -377, "DD-r²SCAN": -381, "r²SCAN": -379, "HSEsol": -375}}, "meV_per_%_of_strain_under_uniaxial_stress": {"[1 0 0]": {"HSE06": -132, "DD-r²SCAN": -134, "r²SCAN": -132, "HSEsol": -132}, "[1 1 0]": {"HSE06": -130, "DD-r²SCAN": -131, "r²SCAN": -131, "HSEsol": -127}, "[0 1 0]": {"HSE06": -139, "DD-r²SCAN": -141, "r²SCAN": -142, "HSEsol": -137}}}}], "levels": [{"transition": "(+1/0)", "notes": ["These charges' lowest forms are different centres, on unlike sites, along unlike axes or with their parts exchanged. So this level and its shifts hold only if the defect can move from one to the other."], "above_the_valence_band_eV": {"HSE06": 0.23, "DD-r²SCAN": 0.7, "HSEsol": 0.19}, "growth_of_its_distance_from_the_valence_band_meV_per_GPa": {"HSE06": -5, "DD-r²SCAN": -5, "HSEsol": -4}, "growth_of_its_distance_from_the_conduction_band_meV_per_GPa": {"HSE06": 48, "DD-r²SCAN": 49, "HSEsol": 47}}, {"transition": "(0/-2)", "above_the_valence_band_eV": {"HSE06": 5.18, "DD-r²SCAN": 5.81, "r²SCAN": 4.55, "HSEsol": 5.23}, "growth_of_its_distance_from_the_valence_band_meV_per_GPa": {"HSE06": 29, "DD-r²SCAN": 30, "r²SCAN": 29, "HSEsol": 28}, "growth_of_its_distance_from_the_conduction_band_meV_per_GPa": {"HSE06": 14, "DD-r²SCAN": 14, "r²SCAN": 13, "HSEsol": 14}}], "agreement_of_the_methods": "Each of the defect's volumes and slopes has 3 to 4 methods. Of the 19 that aren't close to zero, they agree on every sign, and their range is a median 5% of the largest size. They agree on the order of the charges' volumes.", "series_in_HSE06": {"hydrostatic_pressure": {"volume_change_%": [-1.5, 0.0, 1.5], "pressure_GPa": [3.27, 0.0, -3.08], "band_gap_eV": [5.761, 5.623, 5.485], "charge_+1": {"change_in_formation_energy_meV": [116, 0, -114], "the_same_at_the_conduction_band_meV": [254, 0, -252], "mean_distance_from_Ge_to_its_4_nearest_N_Å": [1.859, 1.866, 1.874], "mean_distance_from_Mg_to_its_4_nearest_N_Å": [2.03, 2.044, 2.058]}, "charge_0": {"change_in_formation_energy_meV": [101, 0, -100], "mean_distance_from_Ge_to_its_4_nearest_N_Å": [1.856, 1.863, 1.871], "mean_distance_from_Mg_to_its_4_nearest_N_Å": [2.015, 2.027, 2.04]}, "charge_-2": {"change_in_formation_energy_meV": [284, 0, -286], "mean_distance_from_Mg_to_its_4_nearest_N_Å": [2.023, 2.036, 2.048], "mean_distance_from_Ge_to_its_3_nearest_N_Å": [1.976, 1.987, 1.999]}, "(+1/0)_between_different_centres_above_the_valence_band_eV": [0.214, 0.229, 0.244], "(0/-2)_above_the_valence_band_eV": [5.269, 5.178, 5.085]}, "biaxial_strain_on_(0 0 1)": {"strain_%": [-2.0, -1.0, 0.0, 1.0, 2.0], "stress_GPa": [-10.51, -5.05, 0.0, 4.65, 8.92], "volume_change_per_unit_strain": 1.42, "band_gap_eV": [6.014, 5.84, 5.623, 5.405, 5.189], "rise_of_the_valence_top_beyond_its_mean_slope_meV": [28, -2, 0, -4, -15], "charge_+1": {"change_in_formation_energy_meV": [140, 55, 0, -63, -133], "the_same_at_the_conduction_band_meV": [532, 273, 0, -281, -567], "mean_distance_from_Ge_to_its_4_nearest_N_Å": [1.85, 1.858, 1.866, 1.874, 1.883], "mean_distance_from_Mg_to_its_4_nearest_N_Å": [2.022, 2.032, 2.044, 2.056, 2.069]}, "charge_0": {"change_in_formation_energy_meV": [204, 103, 0, -106, -213], "mean_distance_from_Ge_to_its_4_nearest_N_Å": [1.85, 1.857, 1.863, 1.87, 1.878], "mean_distance_from_Mg_to_its_4_nearest_N_Å": [2.001, 2.014, 2.027, 2.041, 2.055]}, "charge_-2": {"change_in_formation_energy_meV": [668, 374, 0, -378, -759], "mean_distance_from_Mg_to_its_4_nearest_N_Å": [2.01, 2.023, 2.036, 2.049, 2.063], "mean_distance_from_Ge_to_its_3_nearest_N_Å": [1.956, 1.971, 1.987, 2.005, 2.026]}, "(+1/0)_between_different_centres_above_the_valence_band_eV": [0.292, 0.277, 0.229, 0.186, 0.149], "(0/-2)_above_the_valence_band_eV": [5.41, 5.314, 5.178, 5.042, 4.905]}, "uniaxial_stress_along_[1 0 0]_unless_another_is_named": {"strain_%": [-1.0, 0.0, 1.0], "stress_GPa": [-3.53, 0.0, 3.35], "volume_change_per_unit_strain": 0.51, "band_gap_eV": [5.698, 5.623, 5.544], "charge_+1": {"direction": ["[1 0 0]", null, "[1 1 0]"], "change_in_formation_energy_meV": [19, 0, -24], "the_same_at_the_conduction_band_meV": [94, 0, -102], "mean_distance_from_Ge_to_its_4_nearest_N_Å": [1.863, 1.866, 1.869], "mean_distance_from_Mg_to_its_4_nearest_N_Å": [2.04, 2.044, 2.048]}, "charge_0": {"direction": ["[0 1 0]", null, "[1 1 0]"], "change_in_formation_energy_meV": [34, 0, -43], "mean_distance_from_Ge_to_its_4_nearest_N_Å": [1.861, 1.863, 1.865], "mean_distance_from_Mg_to_its_4_nearest_N_Å": [2.022, 2.027, 2.032]}, "charge_-2": {"direction": ["[1 1 0]", null, "[0 1 0]"], "change_in_formation_energy_meV": [125, 0, -145], "mean_distance_from_Mg_to_its_4_nearest_N_Å": [2.031, 2.036, 2.041], "mean_distance_from_Ge_to_its_3_nearest_N_Å": [1.981, 1.987, 1.996]}, "(+1/0)_between_different_centres_above_the_valence_band_eV": [0.244, 0.229, 0.21], "(0/-2)_above_the_valence_band_eV": [5.224, 5.178, 5.127]}}, "run_times": ["HSE06 relaxation and search for lower states of the perfect supercell, in the DFT code (300 atoms): 30 s on one H100.", "HSE06 relaxation and search for lower states, in the DFT code, 3 runs (300 atoms): 33 to 36 s each on one H100.", "HSE06 relaxations and searches for lower states under strain of the perfect supercell, in the DFT code, 5 runs (300 atoms): 50 to 97 s each on one H200.", "HSE06 relaxations and searches for lower states under strain, in the DFT code, 3 runs (300 atoms): 203 to 231 s each on one H100.", "DD-r²SCAN relaxation and search for lower states of the perfect supercell, in the DFT code (300 atoms): 43 s on one H200.", "DD-r²SCAN relaxation and search for lower states, in the DFT code, 3 runs (300 atoms): 46 to 49 s each on one H100.", "r²SCAN relaxation and search for lower states of the perfect supercell, in the DFT code (300 atoms): 66 s on 16 vCPUs (AMD EPYC).", "r²SCAN relaxation and search for lower states, in the DFT code, 3 runs (300 atoms): 103 to 371 s each on 16 vCPUs (AMD EPYC, AMD EPYC 9755).", "HSEsol relaxation and search for lower states of the perfect supercell, in the DFT code (300 atoms): 36 s on one H200.", "HSEsol relaxation and search for lower states, in the DFT code, 3 runs (300 atoms): 42 to 52 s each on one H100."]}